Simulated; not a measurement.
{"property": "the segregation of a surface solute to a step, and its effect on the step's energy", "crystal": "hcp Ru", "terrace": "(0001)", "step": "the A step (close-packed, with a square microfacet)", "guest": "Si", "series": ["Solutes at the A step (close-packed, with a square microfacet) on Ru(0001), by the guest", "Si as a solute at steps, by the surface and its step"], "method": "Plane-wave PAW DFT in VASP 6.6.1, in r²SCAN+rVV10, PBEsol and RPBE, with the datasets Si and Ru (made for PBE), a cutoff of 400 eV and 0.3 eV of first-order Methfessel–Paxton smearing, from which the energies are extrapolated to none. In rVV10, b is 11.95. PBEsol relaxed the atoms, keeping their symmetry, until no force passed 0.019 eV/Å, with rough real-space projectors and 5 k-points in the whole zone. Each method's energy is a single point on that structure, stretched to the method's own bulk lattice, on 9 k-points in PBEsol and as dense a mesh in the others. The runs have no spin. There is no spin–orbit, zero-point or thermal term. No reconstruction was tried, though some real faces and edges have one. The slab is a (01-19) vicinal face of 138 atoms, about 5 layers thick with its lowest 69 atoms held, whose terraces are 10.5 Å wide on average, between A and B steps in turn. It has one guest in each 8.1 Å along the steps. All sites share that cell and k-mesh, and the single points have a dipole correction.", "definitions": "The guest took the place of one Ru atom in the top layer: in the terrace's middle, in the step's edge, or in its foot, which is the lower terrace's first bare row. It was also added against the step, where the next row would begin, and in each sort of hollow in the terrace's middle. Those slabs have one more Ru atom, which is counted at the bulk metal's energy, as if it came from a kink. Deeper sites, kinks and pairs of guests weren't tried, and any of them may lie lower. The binding is the lowest energy in the terrace's middle less the lowest at the step, so a positive one means that the guest gathers at steps. The ratio of occupancies is the Boltzmann factor of that alone, for dilute guests in equilibrium. The change in the step's energy is for moving one guest from the terraces to each 8.1 Å of step. Distances are PBEsol's, with the edge and the terrace's plane taken at the unrelaxed sites, and neighbours' coordinates are along the step, across it towards the lower terrace, and up from the terrace. A change in the work function is from the clean slab's, is converged only to about 0.04 eV, and is left out where a run's density hadn't settled enough for that.", "known_errors": "This method missed our check against 30 observations of whether a guest gathers at steps, which asked it to beat always guessing steps. The sign of r²SCAN+rVV10's binding was right in 27 of the 29 that it was run on, and PBEsol's and RPBE's in 28 of 30, exactly as many as by that guess. Every wrong sign was that of a binding within about 0.06 eV of zero, and r²SCAN+rVV10's for Fe in Pt compared unlike magnetic states. The test is weak: only two of the observed guests stay on terraces, several were seen as rows and not as single atoms, and it doesn't test the binding's size. Those counts are for our usual k-mesh. On a denser one, r²SCAN+rVV10's binding of S on Cu(100) goes from just under zero to 0.02 eV, which makes that sign wrong too. The cell's size is the largest numerical error that we found. In PBEsol tests of guests on Cu, Mo and Ru, terraces about 1.5 times as wide moved the binding by 0.01 to 0.12 eV, which is 5 to 40% of those over 0.1 eV. From five to seven layers, that of Cu in Mo ranged from 0.30 to 0.35 eV. From five to eight, that of In in Cu fell from 0.13 to 0.09 eV, though on a denser k-mesh only from 0.11 to 0.10. Denser meshes moved four guests' bindings by at most 0.02 eV (17%), but that of S on a thinner slab of Cu(100) from 0.03 to 0.06 eV. For 40 guests on Cu and Ag that we chose for their sensitivity to the mesh, one 1.4 times as dense each way as our usual one moved the bindings by a median of 0.03 eV and by at most 0.05 eV, and those over 0.1 eV by 4 to 30%. On Al, a mesh 1.7 times as dense each way as our usual one moved them by up to 0.05 eV, which took that of Ag from 0.25 to 0.20 eV (20%). Relaxing in each method moved those of In and O on Cu, which have no spin, by under 0.01 eV (5%). In r²SCAN+rVV10 it lowered that of Mo in Cu, whose moment differs between methods, by 0.03 eV (19%). Randomly moved starts found no lower site in four cases.", "binding_to_the_step_eV": {"r²SCAN+rVV10": 0.41, "PBEsol": 0.4, "RPBE": 0.35}, "agreement": "The methods agree on its sign, and their range is 16% of their mean.", "energies_relative_to_that_in_the_terrace_eV": {"in the edge": {"r²SCAN+rVV10": -0.41, "PBEsol": -0.4, "RPBE": -0.35}, "in the foot": {"r²SCAN+rVV10": 0.5, "PBEsol": 0.49, "RPBE": 0.41}, "added against the step": {"r²SCAN+rVV10": -0.36, "PBEsol": -0.33, "RPBE": -0.3}, "added on the terrace": {"r²SCAN+rVV10": 0.8, "PBEsol": 0.88, "RPBE": 0.75}}, "lowest_at_the_step": {"r²SCAN+rVV10": "in the edge, or added against the step, within 0.05 eV", "PBEsol": "in the edge", "RPBE": "in the edge, or added against the step, within 0.05 eV"}, "check_of_the_k_mesh": "On the relaxations' mesh, which is about 1.5 times as coarse each way, PBEsol's binding changes by +28 meV (7%), and its energies relative to the terrace by up to 52 meV. The values' own mesh usually errs by much less.", "log10_of_the_ratio_of_the_best_step_site's_occupancy_to_the_best_terrace_site's": {"25 °C": {"r²SCAN+rVV10": 6.9, "PBEsol": 6.8, "RPBE": 5.9}, "200 °C": {"r²SCAN+rVV10": 4.3, "PBEsol": 4.3, "RPBE": 3.7}, "400 °C": {"r²SCAN+rVV10": 3.0, "PBEsol": 3.0, "RPBE": 2.6}}, "change_in_the_step's_energy_at_this_coverage_meV_per_ang": {"r²SCAN+rVV10": -50, "PBEsol": -50, "RPBE": -42}, "clean_A_and_B_steps_mean_energy_from_thicker_slabs_meV_per_ang": {"r²SCAN+rVV10": 229, "PBEsol": 230, "RPBE": 187}, "sites": [{"site": 1, "place": "in the terrace", "nearest_atoms": "3 Ru beneath the surface at 2.57 to 2.59 Å and 6 Ru of the terrace at 2.70 to 2.74 Å", "above_the_terrace's_plane_ang": -0.1, "energy_relative_to_that_in_the_terrace_eV": {"r²SCAN+rVV10": 0.0, "PBEsol": 0.0, "RPBE": 0.0}, "neighbours_from_the_guest_ang": ["Ru 0.00 -1.55 -2.04", "Ru 1.35 0.78 -2.06", "Ru -1.35 0.78 -2.06", "Ru 1.36 -2.34 0.05", "Ru -1.36 -2.34 0.05", "Ru 1.35 2.34 0.01", "Ru -1.35 2.34 0.01", "Ru 2.74 0.00 0.04", "Ru -2.74 0.00 0.04"]}, {"site": 2, "place": "in the edge", "nearest_atoms": "2 Ru beneath the surface at 2.49 Å, 2 Ru of the terrace at 2.57 Å, 1 Ru of the foot at 2.65 Å and 2 Ru of the edge at 2.68 Å", "beyond_the_edge_ang": -0.22, "above_the_edge_ang": -0.15, "energy_relative_to_that_in_the_terrace_eV": {"r²SCAN+rVV10": -0.41, "PBEsol": -0.4, "RPBE": -0.35}, "neighbours_from_the_guest_ang": ["Ru -1.35 -0.57 -2.01", "Ru 1.35 -0.57 -2.01", "Ru -1.38 -2.16 0.09", "Ru 1.38 -2.16 0.09", "Ru 0.00 1.80 -1.95", "Ru 2.67 0.12 0.05", "Ru -2.67 0.12 0.05"]}, {"site": 3, "place": "in the foot", "nearest_atoms": "1 Ru of the edge at 2.55 Å, 5 Ru beneath the surface at 2.64 to 2.72 Å, 2 Ru of the terrace at 2.69 Å and 2 Ru of the foot at 2.70 Å", "beyond_the_edge_ang": 1.57, "above_the_edge_ang": -2.1, "energy_relative_to_that_in_the_terrace_eV": {"r²SCAN+rVV10": 0.5, "PBEsol": 0.49, "RPBE": 0.41}, "neighbours_from_the_guest_ang": ["Ru 0.00 -1.63 1.96", "Ru 1.34 0.74 -2.15", "Ru -1.34 0.74 -2.15", "Ru 0.00 -1.55 -2.14", "Ru 1.36 2.33 -0.07", "Ru -1.36 2.33 -0.07", "Ru 2.70 0.00 0.00", "Ru -2.70 0.00 0.00", "Ru -1.36 -2.35 -0.03", "Ru 1.36 -2.35 -0.03"]}, {"site": 4, "place": "added against the step", "nearest_atoms": "2 Ru of the foot at 2.40 Å, 2 Ru of the edge at 2.55 Å and 1 Ru of the terrace at 2.56 Å", "beyond_the_edge_ang": 2.07, "above_the_edge_ang": -0.3, "energy_relative_to_that_in_the_terrace_eV": {"r²SCAN+rVV10": -0.36, "PBEsol": -0.33, "RPBE": -0.3}, "neighbours_from_the_guest_ang": ["Ru -1.40 -0.54 -1.87", "Ru 1.40 -0.54 -1.87", "Ru 1.34 -2.15 0.22", "Ru -1.34 -2.15 0.22", "Ru 0.00 1.83 -1.79"]}, {"site": 5, "place": "added on the terrace, in an hcp hollow", "nearest_atoms": "3 Ru of the terrace at 2.35 Å", "above_the_terrace's_plane_ang": 1.65, "energy_relative_to_that_in_the_terrace_eV": {"r²SCAN+rVV10": 0.8, "PBEsol": 0.88, "RPBE": 0.75}, "neighbours_from_the_guest_ang": ["Ru 1.43 0.82 -1.67", "Ru -1.43 0.82 -1.67", "Ru 0.00 -1.67 -1.66"]}, {"site": 6, "place": "added on the terrace, in an fcc hollow", "nearest_atoms": "3 Ru of the terrace at 2.37 to 2.39 Å", "above_the_terrace's_plane_ang": 1.76, "energy_above_this_place's_lowest_in_the_relaxations_eV": {"PBEsol": 0.32}}], "clean_slab_in_PBEsol": {"work_function_eV": 4.86, "atom_of_the_terrace": {"neighbours_within_3.1_ang": 9, "filled_d_states'_centre_relative_to_the_Fermi_level_eV": -2.71}, "atom_of_the_foot": {"neighbours_within_3.1_ang": 10, "filled_d_states'_centre_relative_to_the_Fermi_level_eV": -2.84}, "atom_of_the_edge": {"neighbours_within_3.1_ang": 7, "filled_d_states'_centre_relative_to_the_Fermi_level_eV": -2.55}}, "bulk_lattices_ang": {"r²SCAN+rVV10": {"a": 2.701, "c": 4.253}, "PBEsol": {"a": 2.687, "c": 4.235}, "RPBE": {"a": 2.728, "c": 4.299}}, "run_times": ["r²SCAN+rVV10 fit of a bulk lattice, in VASP (2 atoms): 517 s on 16 vCPUs (AMD EPYC).", "PBEsol fit of a bulk lattice, in VASP (2 atoms): 189 s on 16 vCPUs (AMD EPYC).", "RPBE fit of a bulk lattice, in VASP (2 atoms): 158 s on 16 vCPUs (AMD EPYC).", "PBEsol relaxation of a slab, in VASP, 10 runs (46 to 139 atoms): 730 to 4,159 s each on 32 vCPUs (AMD EPYC).", "PBEsol single point of a slab, in VASP, 10 runs (138 to 139 atoms): 1,340 to 4,052 s each on 32 vCPUs (AMD EPYC, Intel Xeon).", "r²SCAN+rVV10 single point of a slab, in VASP, 8 runs (138 to 139 atoms): 2,504 to 4,344 s each on 32 vCPUs (AMD EPYC, Intel Xeon).", "RPBE single point of a slab, in VASP, 8 runs (138 to 139 atoms): 1,728 to 4,313 s each on 32 vCPUs (AMD EPYC, Intel Xeon)."]}